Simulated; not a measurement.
{"material": "amorphous La₄₀Si₃₅Al₂₅ oxide", "family": "silicate, aluminate and oxynitride glasses", "design": {"Al": 25, "Mg": 0, "Sr": 0, "La": 40, "Y": 0, "Sc": 0, "Ta": 0, "Ti": 0, "nitrogen": 0}, "nominal_atomic_percent": {"La": 14.95, "Si": 13.08, "Al": 9.35, "O": 62.62}, "method": "One small cell of this glass, which a learned potential quenched from the melt. r²SCAN in the DFT code relaxed the atoms without spin, in a cell whose volume the potential had set, and HSE06 was run on the result. A gap lies between a cell's highest filled and lowest empty levels at Γ, so tail and defect states count. The formation energy is from the elements' crystals and O₂ and N₂ molecules, with no correction. The quench is many orders of magnitude faster than any real melt's, and the glass has no hydrogen or pores, so a deposited film may be denser or lighter. This composition may crystallise or unmix when it is really melted.", "check_against_measurements": "None of these values has been checked against measurements.", "atoms_in_the_cell": {"Al": 8, "La": 12, "O": 52, "Si": 11}, "shows_crystalline_order": false, "formation_energy_ev_per_atom": -3.319, "r2scan_gap_ev": 4.299, "hse06_gap_ev": 5.409, "relaxation": {"converged": true, "steps": 7, "energy_change_ev": -0.102, "largest_force_left_ev_per_angstrom": 0.049}, "structure_from_the_learned_potential": {"cubic_cell_side_angstrom": 10.6, "positions_angstrom": {"Al": [[1.121, 0.688, 10.091], [1.808, 6.329, 3.426], [6.624, 7.804, 4.004], [10.32, 8.182, 0.158], [7.902, 6.441, 1.227], [0.289, 6.363, 6.989], [7.411, 9.062, 1.057], [9.426, 3.372, 4.521]], "La": [[4.088, 1.006, 6.247], [5.252, 6.888, 9.477], [4.908, 4.503, 3.214], [4.009, 7.574, 5.87], [9.626, 3.395, 9.433], [7.978, 9.304, 7.096], [0.214, 9.512, 4.638], [6.926, 0.538, 3.879], [1.059, 2.952, 2.156], [4.119, 9.166, 2.38], [6.26, 1.308, 9.865], [2.817, 3.51, 8.795]], "O": [[4.161, 8.455, 8.069], [9.676, 5.663, 8.051], [9.168, 3.155, 2.762], [3.394, 2.702, 2.493], [2.547, 5.133, 4.587], [8.378, 10.596, 1.676], [8.923, 4.929, 4.99], [7.095, 3.694, 7.05], [5.17, 3.629, 5.279], [2.506, 5.598, 1.967], [7.31, 4.981, 2.022], [4.925, 5.504, 7.25], [2.352, 9.777, 6.285], [7.836, 2.919, 0.394], [0.064, 6.136, 3.327], [1.182, 4.866, 6.794], [8.913, 7.958, 1.2], [10.48, 9.722, 7.062], [6.971, 9.811, 10.098], [10.044, 7.184, 5.623], [6.297, 8.356, 5.649], [1.051, 2.022, 8.945], [0.136, 9.907, 0.393], [4.623, 10.512, 4.282], [2.6, 2.823, 6.21], [6.519, 9.071, 2.711], [0.604, 3.339, 4.567], [8.643, 2.179, 5.499], [8.161, 7.044, 3.631], [8.635, 9.852, 4.934], [4.353, 2.797, 0.013], [1.922, 9.827, 8.959], [2.289, 7.962, 3.836], [8.341, 1.761, 8.237], [1.041, 4.388, 0.144], [1.479, 7.59, 7.424], [10.329, 1.654, 0.538], [7.351, 7.151, 8.249], [6.599, 0.953, 6.479], [4.265, 0.376, 8.763], [0.159, 0.515, 2.839], [6.573, 2.673, 2.79], [2.367, 1.129, 0.7], [3.892, 8.851, 10.582], [3.159, 5.691, 9.959], [9.621, 7.99, 9.163], [6.48, 7.384, 0.789], [4.837, 2.894, 7.82], [4.899, 0.633, 1.413], [1.05, 7.112, 0.39], [5.116, 6.867, 3.753], [8.491, 5.726, 10.28]], "Si": [[7.668, 2.164, 6.807], [1.924, 5.769, 0.422], [1.765, 4.009, 5.541], [5.485, 4.029, 6.82], [1.353, 9.229, 7.462], [9.406, 6.31, 4.36], [3.635, 9.557, 9.166], [9.927, 0.339, 1.459], [3.81, 1.803, 1.179], [7.742, 3.404, 1.939], [8.717, 6.646, 8.938]]}}, "structure_relaxed_by_dft": {"cubic_cell_side_angstrom": 10.6, "positions_angstrom": {"Al": [[1.134, 0.696, 10.096], [1.805, 6.345, 3.42], [6.635, 7.823, 4.034], [10.298, 8.17, 0.131], [7.879, 6.438, 1.211], [0.275, 6.371, 7.014], [7.396, 9.061, 1.049], [9.43, 3.386, 4.527]], "La": [[4.072, 0.998, 6.243], [5.241, 6.917, 9.472], [4.936, 4.495, 3.21], [4.006, 7.534, 5.848], [9.645, 3.372, 9.423], [7.988, 9.283, 7.135], [0.196, 9.528, 4.666], [6.925, 0.547, 3.888], [1.082, 2.923, 2.161], [4.128, 9.137, 2.392], [6.252, 1.305, 9.868], [2.849, 3.547, 8.766]], "O": [[4.186, 8.485, 8.051], [9.687, 5.621, 8.077], [9.18, 3.16, 2.768], [3.403, 2.674, 2.49], [2.567, 5.146, 4.564], [8.374, 10.6, 1.653], [8.923, 4.931, 5.013], [7.114, 3.697, 7.057], [5.214, 3.661, 5.266], [2.486, 5.603, 1.962], [7.331, 4.983, 2.033], [4.904, 5.485, 7.264], [2.333, 9.779, 6.288], [7.884, 2.929, 0.39], [0.06, 6.186, 3.38], [1.202, 4.901, 6.767], [8.894, 7.95, 1.188], [10.467, 9.746, 7.095], [6.947, 9.784, 10.079], [10.002, 7.204, 5.679], [6.28, 8.391, 5.666], [1.07, 2.022, 8.944], [0.125, 9.897, 0.379], [4.612, 10.499, 4.275], [2.622, 2.858, 6.185], [6.53, 9.084, 2.723], [0.613, 3.357, 4.56], [8.644, 2.181, 5.484], [8.161, 7.057, 3.678], [8.634, 9.828, 4.969], [4.323, 2.789, 0.003], [1.921, 9.819, 8.959], [2.332, 7.957, 3.85], [8.34, 1.733, 8.212], [1.032, 4.374, 0.148], [1.461, 7.603, 7.432], [10.346, 1.648, 0.533], [7.349, 7.098, 8.239], [6.586, 0.974, 6.438], [4.235, 0.398, 8.767], [0.158, 0.496, 2.829], [6.578, 2.674, 2.752], [2.363, 1.108, 0.73], [3.88, 8.85, 10.573], [3.146, 5.693, 9.966], [9.585, 7.97, 9.142], [6.447, 7.376, 0.803], [4.855, 2.882, 7.8], [4.917, 0.633, 1.388], [1.021, 7.099, 0.374], [5.131, 6.888, 3.761], [8.485, 5.712, 10.285]], "Si": [[7.673, 2.163, 6.793], [1.907, 5.76, 0.418], [1.779, 4.037, 5.52], [5.505, 4.032, 6.822], [1.342, 9.233, 7.469], [9.398, 6.325, 4.408], [3.634, 9.563, 9.155], [9.922, 0.341, 1.448], [3.814, 1.789, 1.169], [7.763, 3.405, 1.933], [8.71, 6.605, 8.936]]}}, "run_times": ["a learned potential's quench at 7 K/ps in LAMMPS, 4 melts to a run, 4 runs (399 to 401 atoms): 2,427 to 2,441 s each on 4 vCPUs (AMD EPYC).", "a learned potential's quench of 6 small cells in LAMMPS (80 atoms): 325 s on 4 vCPUs (AMD EPYC).", "r²SCAN relaxation, 6 runs (80 to 83 atoms): 34 to 70 s each on 16 vCPUs (AMD EPYC, Intel Xeon).", "r²SCAN single point, 6 runs (80 to 83 atoms): 8 to 20 s each on 16 vCPUs (Intel Xeon).", "HSE06 single point, 6 runs (80 to 83 atoms): 17 to 44 s each on 16 vCPUs (Intel Xeon)."]}